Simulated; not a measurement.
{"reaction": "Al(C2H5)3 + SiCl(CH3)3 → Al(C2H5)2Cl + Si(CH2CH3)(CH3)3", "what": "Exchange of ligands in the gas: C2H5 on Al changes places with Cl on the Si of SiCl(CH3)3.", "about": "One reaction of two uncharged molecules in the gas. The first is a precursor for atomic layer or chemical vapour deposition, a fragment of one or the product of its earlier exchanges, and the other a co-reactant, etchant, by-product or radical that it may meet. Such reactions run where doses overlap, and are only analogues of those on a surface. The reaction was listed by rule, so the same pair may react faster in another way, and its molecules may never have been made. Each is taken as a monomer, though some, such as BH3 and many of Al's, dimerise. Formulas show which atoms are joined, and no multiple bonds.", "method": {"program": "PySCF 2.15.1, in Gaussian basis sets with density fitting. Elements beyond Kr have scalar-relativistic core potentials, and lighter ones no relativity.", "search": "The learned potential OrbMol-v2 searched each molecule's shapes, conformers and spins. It sought the path from random guesses with the bonds half made, and by drawing the free molecules together, and followed each saddle down on both sides. Isomers of one complex are taken to interconvert freely.", "structures": "The lowest few forms of each molecule and the lowest path's saddles were relaxed in ωB97X-D3(BJ), in def2-TZVP with def2-SVP on C and H. So were that path's intermediates, and the reactants' complex and the deepest one where the potential binds them by over 34 kJ/mol, in one whole spin. That functional also gave the harmonic vibrations (by finite differences), the dipoles, the Mayer bond orders and the Hirshfeld charges, whose free atoms are spherical, spin-restricted Hartree–Fock ones.", "energies": "Single points on those structures in def2-TZVPD, with no counterpoise correction. ωB97M-V is the main method, and each molecule has the spin that is lowest in it. Open shells are unrestricted, and so is a singlet saddle, pair's complex or molecule with a partly filled d shell, where ωB97X-D3(BJ) finds that lower. Those states were tested for stability only in that functional, from which the others start. The d⁰ molecules of Cr, Ru and Os were tested too, unless a doubt says otherwise, but are taken as open shells only where all four functionals prefer that by 8 kJ/mol or more, since exact exchange favours it. Other singlet molecules are restricted and untested. r²SCAN has no exact exchange, and usually puts barriers too low. Spin–orbit coupling is left out, but for the levels of free O, OH and halogen atoms, which are from separate first-order PBE0 runs in our DFT code.", "CCSD(T)": "On restricted Hartree–Fock orbitals with a frozen core, in def2-TZVPP, plus MP2's change on going to def2-QZVPP. It isn't extrapolated to a complete basis. Transition metals' outer s and p shells, and the d shells of Ga to Br and In to I, are correlated in these valence bases with no counterpoise correction, which overbinds their saddles and complexes (by up to 26 kJ/mol, or 39%, in a few tests in MP2).", "thermal_terms": "Ideal gases at 1 bar, of rigid rotors with unscaled harmonic vibrations, each in one conformer. The entropy of modes under about 100 cm⁻¹ is damped by Grimme's formula. All the methods share these terms.", "rates": "Transition-state theory from the free reactants over each saddle, with Eckart's tunnelling. That is in series with their meeting, as hard spheres 5 Å across, and with the products' parting, by detailed balance with such a meeting (or for a single product, with its falling apart at kT/h). They're forward rates, in the limit of high pressure, with any complex in a steady state. An error of 10 kJ/mol changes one eightfold at 300 °C. The shared entropies' error can be tenfold too, and isn't in the spread."}, "known_errors": ["Against measurements on small molecules, ωB97M-V missed three of our five marks. Its reaction enthalpies are off by 7 kJ/mol on average (8%) in 27 cases with no transition metal, which passed, and by 20 (24%) in 14 with one, which missed. Its 16 rates of abstraction are off threefold on average, which passed. Its 12 other rates are off twentyfold, and their changes between like cases by 106%, which missed. The worst are its only two of transition metals: Ti(NMe2)4 with NH3 is ten million times too slow, for no known reason, and Fe(CO)4 with H2, which changes spin, 20,000 times too fast. Its 20 activation energies are off by 7 kJ/mol (42%), which missed. In that order CCSD(T), which lacks that Ti case, is off by 6%, 16%, elevenfold, eightfold and 21%. Four more cases have no calculated rate. Nearly all the rates are of silanes and germanes, and none is of Mo, W, Ru, Rh or Ir, nor of an exchange between centres, a silylation, an addition to an oxo or a transfer of O.", "In 47 random cases with a rate, most of them small, a separate search from other random starts gave one over ten times higher in 1 (2%), by 300,000 times, and over ten times lower in 2.", "DFT refines only the potential's lowest saddle for a stage, unless that fails. "], "molecules": {"Al(C2H5)3": {"spin": "singlet", "reacting_bonds": ["Al–C 1.96 Å, order 1.03"], "charges_e": ["Al +0.57"], "dipole_D": 0.0, "symmetry_number": 3}, "SiCl(CH3)3": {"spin": "singlet", "reacting_bonds": ["Si–Cl 2.08 Å, order 1.09"], "charges_e": ["Si +0.39"], "dipole_D": 2.32, "symmetry_number": 3}, "Al(C2H5)2Cl": {"spin": "singlet", "reacting_bonds": ["Al–Cl 2.11 Å, order 1.14"], "charges_e": ["Al +0.56"], "dipole_D": 2.16, "symmetry_number": 2}, "Si(CH2CH3)(CH3)3": {"spin": "singlet", "reacting_bonds": ["Si–C 1.88 Å, order 1.07"], "charges_e": ["Si +0.38"], "dipole_D": 0.05, "symmetry_number": 1}}, "reaction_enthalpy_at_298_K_kJ_mol": {"ωB97M-V": -67.2, "PW6B95-D3(BJ)": -67.4, "PBE0-D3(BJ)": -67.1, "r²SCAN-D4": -68.0, "CCSD(T)": -70.3, "range": "3.2 kJ/mol, 5% of their mean size", "signs": "agree"}, "of_which_zero_point_kJ_mol": 3.9, "reaction_entropy_at_298_K_J_mol_K": 5.6, "ωB97M-V_reaction_free_energy_at_1_bar_kJ_mol": {"100 °C": -69.5, "200 °C": -70.2, "300 °C": -70.9, "400 °C": -71.6}, "paths": [{"whole_spin": "singlet", "tries": 208, "path": "The lowest found. A lower one may exist.", "stages": [{"saddle_between": "the reactants' complex and the products' complex, by descents on the potential, whose saddle is like this one", "imaginary_mode_cm-1": "213i", "enthalpy_over_the_free_reactants_at_298_K_kJ_mol": {"ωB97M-V": 77.8, "PW6B95-D3(BJ)": 68.9, "PBE0-D3(BJ)": 74.3, "r²SCAN-D4": 74.9, "range": "8.9 kJ/mol, 12% of their mean size", "signs": "agree"}, "of_which_zero_point_kJ_mol": 9.8, "entropy_at_298_K_J_mol_K": -201.9, "parting": ["Al–C 2.03 Å, order 0.71", "Si–Cl 2.43 Å, order 0.54"], "forming": ["Al–Cl 2.27 Å, order 0.63", "Si–C 2.58 Å, order 0.34"], "other_bonds_between_the_two": ["Al–Si 2.90 Å, order 0.12"], "charge_on_the_first_reactants_atoms_e": -0.12, "structure_Å": "Al 0.00 0.00 0.00; C 1.73 -0.47 0.96; H 2.23 -0.34 1.92; H 1.47 -1.54 0.96; C 2.74 -0.16 -0.17; H 3.67 -0.75 -0.07; H 3.01 0.90 -0.19; H 2.32 -0.40 -1.17; C -0.27 1.83 -0.67; H 0.35 1.93 -1.58; H 0.09 2.64 -0.01; C -1.74 2.07 -1.03; H -2.39 2.01 -0.14; H -1.92 3.06 -1.50; H -2.11 1.31 -1.74; C -0.48 -1.45 -1.23; H -1.57 -1.37 -1.38; H -0.04 -1.25 -2.23; C -0.12 -2.88 -0.78; H -0.51 -3.65 -1.46; H 0.97 -3.02 -0.73; H -0.53 -3.09 0.22; C 2.09 2.23 2.10; H 2.13 3.05 2.83; H 1.99 2.68 1.10; H 3.04 1.68 2.14; Si 0.60 1.19 2.58; C 0.94 0.16 4.09; H 1.77 0.61 4.67; H 0.05 0.14 4.73; H 1.21 -0.87 3.85; C -0.70 2.50 2.90; H -0.24 3.34 3.44; H -1.54 2.10 3.49; H -1.11 2.90 1.96; Cl -1.26 -0.22 1.88"}], "lowest_complexes_found": [{"what": "the products' complex", "enthalpy_over_the_free_reactants_at_298_K_kJ_mol": {"ωB97M-V": -97.0, "PW6B95-D3(BJ)": -98.2, "PBE0-D3(BJ)": -98.3, "r²SCAN-D4": -95.9, "range": "2.4 kJ/mol, 2% of their mean size", "signs": "agree"}, "entropy_at_298_K_J_mol_K": -165.8, "parting": ["Al–C 2.58 Å, order 0.24", "Si–Cl 4.43 Å, order 0.00"], "forming": ["Al–Cl 2.14 Å, order 1.09", "Si–C 1.89 Å, order 0.99"], "charge_on_the_first_reactants_atoms_e": 0.11}, {"what": "the reactants' complex", "enthalpy_over_the_free_reactants_at_298_K_kJ_mol": {"ωB97M-V": -41.5, "PW6B95-D3(BJ)": -43.3, "PBE0-D3(BJ)": -41.1, "r²SCAN-D4": -38.5, "range": "4.8 kJ/mol, 12% of their mean size", "signs": "agree"}, "entropy_at_298_K_J_mol_K": -174.5, "parting": ["Al–C 1.97 Å, order 1.01", "Si–Cl 2.12 Å, order 0.91"], "forming": ["Al–Cl 2.56 Å, order 0.31", "Si–C 3.97 Å, order 0.00"], "charge_on_the_first_reactants_atoms_e": -0.26}]}], "rates": {"°C": [100, 200, 300, 400], "log10_rate_constant_cm3_per_molecule_and_s": {"ωB97M-V": [-27.8, -25.3, -23.7, -22.5], "PW6B95-D3(BJ)": [-26.6, -24.4, -22.9, -21.8], "PBE0-D3(BJ)": [-27.3, -25.0, -23.4, -22.2], "r²SCAN-D4": [-27.4, -25.0, -23.4, -22.3], "range": [1.2, 0.9, 0.8, 0.7]}, "ωB97M-V_log10_chance_per_collision": [-18.3, -15.9, -14.3, -13.1], "ωB97M-V_limited_at_300_°C_by": "a saddle", "ωB97M-V_tunnelling_factor_at_the_highest_saddle": [1.0, 1.0, 1.0, 1.0]}, "run_times": ["search over shapes, conformers and spins, with the learned potential OrbMol-v2, 4 runs (14 to 22 atoms): 29 to 98 s each on 4 vCPUs (AMD EPYC).", "ωB97X-D3(BJ) relaxations and vibrations, and single points in four functionals, in PySCF, 4 runs (14 to 22 atoms): 279 to 856 s each on 8 vCPUs (AMD EPYC, Intel Xeon).", "search for a reaction's path, with the learned potential OrbMol-v2, 2 runs (36 atoms): 1,654 to 1,960 s each on 16 vCPUs (AMD EPYC).", "ωB97X-D3(BJ) saddle search and vibrations, and single points in four functionals, in PySCF (36 atoms): 4,858 s on 16 vCPUs (AMD EPYC).", "ωB97X-D3(BJ) relaxation of a complex, its vibrations, and single points in four functionals, in PySCF, 2 runs (36 atoms): 3,730 to 5,148 s each on 16 vCPUs (AMD EPYC).", "CCSD(T) in a triple-zeta basis, and MP2 in that and a quadruple-zeta one, in PySCF (22 atoms): 1,993 s on 32 vCPUs (AMD EPYC).", "CCSD(T) in a triple-zeta basis, and MP2 in that and a quadruple-zeta one, in PySCF, 3 runs (14 to 20 atoms): 504 to 1,953 s each on 16 vCPUs (AMD EPYC)."]}